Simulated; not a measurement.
{"material": "P6₃mc BeO(10-10) on Pnma SrCaSn(001)", "family": "junctions of semiconductors and insulators", "design": {"substrate": "SrCaSn", "film": "BeO", "fit": 1}, "method": "One abrupt interface between two stoichiometric slabs in vacuum, at 0 K, with the film strained to the substrate. Indices are on the axes of each space group's standard setting. Each crystal was relaxed beforehand in r²SCAN+rVV10 in VASP. The learned potential PET-MAD ranked its faces and endings, and with D3 chose the arrangement, and but for magnetic metals and some other magnets set the film's thinning and inner displacements and each slab's far face, which DFT holds as they are. r²SCAN+rVV10 in our DFT code (PAW, 480 eV, dipole correction) relaxed up to 6 Å on each side of the interface, and the same atoms of each slab alone, for up to three pairs of endings. The values are those of the pair with the highest work of separation less the cost of its two cuts, which is the potential's less what the bare slabs gain in DFT. Band edges are those of the unstrained bulk crystals in HSE06, plus any spin–orbit shift from r²SCAN in VASP, lined up by the atoms' potentials in each slab's middle, and followed to the interface along any field there.", "check_against_measurements": {"summary": "The valence offsets were compared with published measurements on 103 pairs, whatever face was measured, and the conduction offsets on 40, many of them derived from measured gaps. They were 0.91 and 0.93 eV off (root mean square). Half of the valence offsets were within 0.38 eV, but 19 missed by over 1 eV, and the worst by 3.9 eV. Sorted afterwards, those with a face that is said to be made neutral by a partly filled plane, or with a warning of a field, did no better than predicting no change, and those with a gap of over 6 eV were about 1.2 eV off. The work and the dipole are unchecked. About a fifth of the library was added after this comparison: most of its magnets, ordered alloys and semimetals, every crystal of over 24 atoms, and those with Pr, Nd or a noble gas.", "properties": {"valence offset": {"bar": "missed, with a mean error in a change of 0.92 eV, against a bar of 0.35 and 1.76 for predicting no change", "least_change_taken_as_resolved": "0.95 eV"}, "conduction offset": {"bar": "missed, with a mean error in a change of 0.70 eV, against a bar of 0.35 and 1.42 for predicting no change", "least_change_taken_as_resolved": "0.95 eV"}}}, "warnings": ["Nothing tests how far the two crystals would react in time, or whether this interface could be grown. Other faces, endings or oxygen contents can give very different values."], "substrate": {"formula": "SrCaSn", "space_group": "Pnma", "lattice_lengths_A": [8.417, 5.141, 9.607], "face": "(001)", "cells_in_the_ending": 1, "outer_planes_before_relaxing": "Sr, Sn at 0.7 Å, Ca at 1.1 Å, Ca at 2.4 Å", "on_the_relaxed_bare_face": "each element's outermost atom lies at a depth of 0.0 Å for Sr, 0.7 Å for Sn and 0.9 Å for Ca", "hse06_gap_eV": 0.62, "r2scan_rvv10_gap_without_spin_orbit_coupling_eV": 0.57, "spin_orbit_coupling_included": true, "bare_ionisation_energy_eV": 2.75, "bare_electron_affinity_eV": 2.13}, "film": {"formula": "BeO", "space_group": "P6_3mc", "lattice_lengths_A": [2.689, 2.689, 4.366], "face": "(10-10)", "cells_in_the_ending": 1, "outer_planes_before_relaxing": "BeO, BeO at 0.8 Å, BeO at 2.3 Å", "on_the_relaxed_bare_face": "each element's outermost atom lies at a depth of 0.0 Å for O and 0.3 Å for Be", "note": "The lattice lengths are the unstrained crystal's, and the bare levels the strained film's.", "hse06_gap_eV": 9.59, "r2scan_rvv10_gap_without_spin_orbit_coupling_eV": 8.51, "spin_orbit_coupling_included": false, "bare_ionisation_energy_eV": 8.44, "bare_electron_affinity_eV": -1.16}, "fit": "4 cells of BeO(10-10) on 1 of SrCaSn(001), with [1-210] along [010], in 43.3 Å² and 142 atoms; the film is strained by −3.6% and −4.4% in the plane and +1.8% along its normal", "values": {"valence_offset_eV": -5.44, "conduction_offset_eV": 3.53, "work_of_separation_J_per_m2": 1.03, "shortest_distance_across_A": 2.51, "interface_dipole_eV": 0.25, "alignment": "straddling (type I), with the lower conduction edge in SrCaSn and the higher valence edge in SrCaSn"}, "standard_errors": {}, "definitions": {"valence_offset_eV": "The film's valence edge less the substrate's.", "conduction_offset_eV": "The film's conduction edge less the substrate's.", "work_of_separation_J_per_m2": "The energy to part the interface into two relaxed slabs, with the film still strained.", "shortest_distance_across_A": "The shortest distance between an atom of the substrate and one of the film.", "interface_dipole_eV": "How far joining raises the film's levels against the substrate's, from where a common vacuum level puts them."}, "search": ["the learned potential PET-MAD, with D3's dispersion, relaxed 32 placings, and has a work of separation of 1.34 J/m² for this one", "SrCaSn ends, before relaxing and in one cell of its face, in Sr, Sn at 0.7 Å, Ca at 1.1 Å, Ca at 2.4 Å", "BeO ends, before relaxing and in one cell of its face, in BeO, BeO at 0.8 Å, BeO at 2.3 Å"], "other_endings": [], "bonding": "shortest distance across 2.51 Å (O–Sr, the film's atom first); contacts within 1.17 times their covalent radii and 0.7 Å of both atoms' shortest: O–Sr 4.6 per nm² at 2.51 Å, O–Ca 4.6 per nm² at 2.53 Å, Be–Ca 2.3 per nm² at 2.95 Å, Be–Sr 6.9 per nm² at 2.96–3.21 Å", "structure": {"cell_A": [[5.141, 0.0, 0.0], [0.0, 8.417, 0.0], [0.0, 0.0, 53.76]], "symbols": "Sr Sn Ca Ca Sn Sr Sr Sn Ca Ca Sn Sr Sr Sn Ca Ca Sn Sr Sr Sn Ca Ca Sn Sr Sr Sn Ca Ca Sn Sr Be O Be O Be O Be O Be O Be O Be O Be O Be O Be O Be O Be O Be O Be O Be O Be O Be O Be O Be O Be O Be O Be O Be O Be O Be O Be O Be O Be O Be O Be O Be O Be O Be O Be O Be O Be O Be O Be O Be O Be O Be O Be O Be O Be O Be O Be O Be O Be O Be O Be O Be O Be O Be O Be O Be O Be O", "substrate_atoms": 30, "positions_from_the_learned_potential_A": [[3.86, 3.98, 7.26], [1.29, 2.07, 7.99], [1.28, 7.35, 8.09], [3.86, 1.18, 9.56], [3.85, 6.39, 9.83], [1.29, 4.06, 10.65], [1.29, 8.27, 11.9], [3.86, 2.22, 12.63], [3.86, 5.46, 13.0], [1.29, 2.95, 14.36], [1.29, 6.2, 14.73], [3.86, 0.18, 15.43], [3.86, 4.39, 16.73], [1.29, 1.99, 17.43], [1.29, 7.16, 17.8], [3.86, 1.25, 19.16], [3.86, 6.43, 19.54], [1.29, 4.03, 20.23], [1.29, 8.24, 21.53], [3.86, 2.22, 22.23], [3.86, 5.46, 22.61], [1.29, 2.95, 23.97], [1.29, 6.2, 24.34], [3.86, 0.19, 25.2], [3.85, 4.29, 26.28], [1.28, 2.0, 27.06], [1.28, 7.32, 27.38], [3.86, 0.85, 29.43], [3.85, 6.34, 28.85], [1.28, 4.36, 29.35], [3.85, 0.79, 46.22], [3.84, 2.25, 46.5], [2.56, 2.75, 45.78], [2.56, 4.36, 45.67], [2.56, 0.67, 44.07], [2.56, 2.25, 44.13], [3.85, 2.75, 43.32], [3.85, 4.36, 43.29], [3.85, 0.66, 41.74], [3.85, 2.25, 41.76], [2.56, 2.76, 40.94], [2.56, 4.36, 40.92], [2.56, 0.66, 39.37], [2.56, 2.25, 39.39], [3.85, 2.76, 38.57], [3.85, 4.36, 38.55], [3.85, 0.66, 37.0], [3.85, 2.25, 37.02], [2.56, 2.76, 36.2], [2.56, 4.36, 36.18], [2.56, 0.63, 34.64], [2.56, 2.24, 34.66], [1.28, 2.78, 33.94], [1.28, 4.36, 33.82], [3.85, 0.6, 32.27], [3.85, 2.22, 32.33], [2.56, 2.88, 31.9], [2.55, 4.31, 31.49], [3.85, 5.0, 46.22], [3.84, 6.46, 46.5], [2.56, 6.96, 45.78], [2.56, 0.15, 45.67], [2.56, 4.88, 44.07], [2.56, 6.46, 44.13], [3.85, 6.96, 43.32], [3.85, 0.15, 43.29], [3.85, 4.86, 41.74], [3.85, 6.46, 41.76], [2.56, 6.97, 40.94], [2.56, 0.15, 40.92], [2.56, 4.86, 39.37], [2.56, 6.46, 39.39], [3.85, 6.97, 38.57], [3.85, 0.15, 38.55], [3.85, 4.86, 37.0], [3.85, 6.46, 37.02], [2.56, 6.97, 36.2], [2.56, 0.15, 36.18], [2.57, 4.88, 34.65], [2.56, 6.46, 34.61], [1.28, 6.98, 33.8], [1.28, 0.14, 33.78], [3.85, 4.9, 32.2], [3.85, 6.49, 32.24], [2.61, 7.05, 31.38], [2.58, 0.2, 31.39], [1.28, 0.79, 46.22], [1.27, 2.25, 46.5], [5.13, 2.75, 45.78], [5.13, 4.36, 45.67], [5.13, 0.67, 44.07], [5.13, 2.25, 44.13], [1.28, 2.75, 43.32], [1.28, 4.36, 43.29], [1.28, 0.66, 41.74], [1.28, 2.25, 41.76], [5.13, 2.76, 40.94], [5.13, 4.36, 40.92], [5.13, 0.66, 39.37], [5.13, 2.25, 39.39], [1.28, 2.76, 38.57], [1.28, 4.36, 38.55], [1.28, 0.66, 37.0], [1.28, 2.25, 37.02], [5.13, 2.76, 36.2], [5.13, 4.36, 36.18], [5.14, 0.63, 34.64], [5.14, 2.24, 34.66], [3.85, 2.78, 33.95], [3.85, 4.36, 33.81], [1.28, 0.61, 32.18], [1.28, 2.22, 32.33], [5.13, 2.88, 31.9], [0.01, 4.31, 31.49], [1.28, 5.0, 46.22], [1.27, 6.46, 46.5], [5.13, 6.96, 45.78], [5.13, 0.15, 45.67], [5.13, 4.88, 44.07], [5.13, 6.46, 44.13], [1.28, 6.96, 43.32], [1.28, 0.15, 43.29], [1.28, 4.86, 41.74], [1.28, 6.46, 41.76], [5.13, 6.97, 40.94], [5.13, 0.15, 40.92], [5.13, 4.86, 39.37], [5.13, 6.46, 39.39], [1.28, 6.97, 38.57], [1.28, 0.15, 38.55], [1.28, 4.86, 37.0], [1.28, 6.46, 37.02], [5.13, 6.97, 36.2], [5.13, 0.15, 36.18], [5.13, 4.88, 34.65], [5.14, 6.46, 34.61], [3.85, 6.97, 33.83], [3.85, 0.15, 33.82], [1.28, 4.91, 32.26], [1.28, 6.49, 32.11], [5.08, 7.05, 31.38], [5.11, 0.2, 31.39]], "relaxed_positions_A": [[3.86, 3.98, 7.26], [1.29, 2.07, 7.99], [1.28, 7.35, 8.09], [3.86, 1.18, 9.56], [3.85, 6.39, 9.83], [1.29, 4.06, 10.65], [1.29, 8.27, 11.9], [3.86, 2.22, 12.63], [3.86, 5.46, 13.0], [1.29, 2.95, 14.36], [1.29, 6.2, 14.73], [3.86, 0.18, 15.43], [3.86, 4.39, 16.73], [1.29, 1.99, 17.43], [1.29, 7.16, 17.8], [3.86, 1.25, 19.16], [3.86, 6.43, 19.54], [1.29, 4.03, 20.23], [1.29, 8.24, 21.53], [3.86, 2.22, 22.23], [3.86, 5.46, 22.61], [1.29, 2.95, 23.97], [1.29, 6.2, 24.34], [3.85, 0.17, 25.12], [3.85, 4.3, 26.22], [1.28, 1.99, 27.11], [1.28, 7.34, 27.31], [3.85, 0.89, 29.22], [3.85, 6.38, 28.77], [1.28, 4.44, 29.23], [3.85, 0.82, 46.15], [3.85, 2.27, 46.42], [2.56, 2.78, 45.71], [2.57, 4.38, 45.59], [2.57, 0.69, 43.99], [2.57, 2.28, 44.06], [3.85, 2.78, 43.25], [3.85, 4.38, 43.22], [3.85, 0.68, 41.67], [3.85, 2.28, 41.69], [2.57, 2.78, 40.87], [2.57, 4.38, 40.85], [2.57, 0.68, 39.3], [2.57, 2.28, 39.32], [3.85, 2.78, 38.5], [3.85, 4.38, 38.48], [3.85, 0.68, 36.93], [3.85, 2.28, 36.95], [2.57, 2.78, 36.13], [2.57, 4.38, 36.11], [2.56, 0.65, 34.54], [2.56, 2.27, 34.59], [1.28, 2.79, 33.83], [1.28, 4.4, 33.74], [3.85, 0.63, 32.16], [3.85, 2.26, 32.25], [2.56, 2.88, 31.72], [2.55, 4.33, 31.4], [3.85, 5.02, 46.15], [3.85, 6.48, 46.42], [2.56, 6.99, 45.71], [2.57, 0.17, 45.59], [2.57, 4.9, 43.99], [2.57, 6.49, 44.06], [3.85, 6.98, 43.25], [3.85, 0.17, 43.22], [3.85, 4.89, 41.67], [3.85, 6.49, 41.69], [2.57, 6.99, 40.87], [2.57, 0.17, 40.85], [2.57, 4.89, 39.3], [2.57, 6.49, 39.32], [3.85, 6.99, 38.5], [3.85, 0.17, 38.48], [3.85, 4.89, 36.93], [3.85, 6.49, 36.95], [2.57, 6.99, 36.13], [2.57, 0.17, 36.11], [2.57, 4.9, 34.55], [2.56, 6.5, 34.55], [1.28, 7.0, 33.69], [1.28, 0.17, 33.71], [3.85, 4.92, 32.07], [3.85, 6.51, 32.17], [2.62, 7.08, 31.26], [2.59, 0.23, 31.31], [1.28, 0.82, 46.15], [1.28, 2.27, 46.42], [5.13, 2.78, 45.71], [5.14, 4.38, 45.59], [5.14, 0.69, 43.99], [5.14, 2.28, 44.06], [1.28, 2.78, 43.25], [1.28, 4.38, 43.22], [1.28, 0.68, 41.67], [1.28, 2.28, 41.69], [5.14, 2.78, 40.87], [5.14, 4.38, 40.85], [5.14, 0.68, 39.3], [5.14, 2.28, 39.32], [1.28, 2.78, 38.5], [1.28, 4.38, 38.48], [1.28, 0.68, 36.93], [1.28, 2.28, 36.95], [5.14, 2.78, 36.13], [5.14, 4.38, 36.11], [5.14, 0.65, 34.54], [5.14, 2.27, 34.59], [3.85, 2.8, 33.83], [3.85, 4.39, 33.73], [1.28, 0.63, 32.07], [1.28, 2.25, 32.26], [5.14, 2.88, 31.72], [0.01, 4.33, 31.4], [1.28, 5.02, 46.15], [1.28, 6.48, 46.42], [5.13, 6.99, 45.71], [5.14, 0.17, 45.59], [5.14, 4.9, 43.99], [5.14, 6.49, 44.06], [1.28, 6.98, 43.25], [1.28, 0.17, 43.22], [1.28, 4.89, 41.67], [1.28, 6.49, 41.69], [5.14, 6.99, 40.87], [5.14, 0.17, 40.85], [5.14, 4.89, 39.3], [5.14, 6.49, 39.32], [1.28, 6.99, 38.5], [1.28, 0.17, 38.48], [1.28, 4.89, 36.93], [1.28, 6.49, 36.95], [5.14, 6.99, 36.13], [5.14, 0.17, 36.11], [5.13, 4.9, 34.55], [5.14, 6.5, 34.55], [3.85, 6.99, 33.73], [3.85, 0.17, 33.74], [1.28, 4.92, 32.15], [1.28, 6.52, 32.05], [5.08, 7.08, 31.26], [5.11, 0.23, 31.31]], "largest_force_eV_per_A": 0.018}, "run_times": ["structure search with the learned potential PET-MAD and D3 (142 atoms): 273 s on 16 vCPUs (Intel Xeon).", "r²SCAN+rVV10 potentials and edges of a bulk crystal in our DFT code, 2 runs (4 to 12 atoms): 3 to 11 s each on 16 vCPUs (AMD EPYC).", "HSE06 band edges of a bulk crystal in our DFT code, 2 runs (4 to 12 atoms): 4 to 14 s each on 16 vCPUs (AMD EPYC).", "r²SCAN+rVV10 relaxation of a slab in our DFT code, 3 runs (30 to 142 atoms): 56 to 613 s each on 16 vCPUs (AMD EPYC, Intel Xeon).", "r²SCAN+rVV10 single point of a slab in our DFT code, 3 runs (30 to 142 atoms): 33 to 150 s each on 16 vCPUs (AMD EPYC)."]}